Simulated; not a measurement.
{"formula": "Pt2CuGe4", "space_group": "R-3m", "property": "orbital make-up of the electronic states", "method": {"name": "r²SCAN, with Löwdin's projections of the states", "program": "our DFT code", "known_error": "In our tests on 61 crystals, our DFT code and VASP agreed within 0.05 eV on a centre and 1 point on a share nine times in ten, but another choice of orbitals often changes a share by 10 to 60% of itself, and typically moves a centre by 0.1 eV, or by 0.3 for an early metal's d and 0.7 for a metal's p."}, "notes": ["Our DFT code projects the states on free atoms' orbitals, made orthogonal by Löwdin's method, and our own script averages over energy, so counts and shares are approximate.", "A shell's centre is the mean energy of the middle 80% of its filled states, over all its element's atoms, and its marks are the means around their 10% and 90% points. Its count includes its share of the bonds, so a formally empty shell has one too.", "Energies are from the Fermi level, and states are counted down to −12 eV, or −17 for Ge 4s and Ge 4p. A shell may have gaps between its marks, so its centre is a mean and needn't be a level. Weight in a distant band can pull a mark far out, and the centre too.", "Densities of states are of both spins, and are converged to about 5%, except beside narrow peaks and in dips. Those at the Fermi level are averaged over about 0.1 eV, so beside a steep edge they take in its tail.", "The rest of the states lies in shells that aren't named, such as most elements' outer s, or in no orbital, as between the atoms. Most metals' empty p shells aren't projected on, so their neighbours' counts and shares take in part of that weight.", "These states are calculated without spin–orbit coupling, which would split Pt 5d."], "values": {"filled_shells": {"Pt 5d": {"electrons_per_atom": 8.9, "centre_eV": -4.35, "lower_mark_eV": -6.6, "upper_mark_eV": -2.2}, "Cu 3d": {"electrons_per_atom": 9.7, "centre_eV": -3.37, "lower_mark_eV": -4.8, "upper_mark_eV": -2.4}, "Ge 4s": {"electrons_per_atom": 1.6, "centre_eV": -8.64, "lower_mark_eV": -11.5, "upper_mark_eV": -2.2}, "Ge 4p": {"electrons_per_atom": 2.6, "centre_eV": -3.98, "lower_mark_eV": -8.3, "upper_mark_eV": -0.8}}, "states_at_the_fermi_level_per_eV_per_atom": 0.36, "mean_states_per_eV_per_atom_in_ranges_from_the_fermi_level": {"−1.5 to 0 eV": 0.39, "−0.3 to 0 eV": 0.35, "0 to 0.3 eV": 0.36, "0 to 1.5 eV": 0.35}, "shares_at_the_fermi_level_percent": {"Ge 4p": 56, "Pt 5d": 17, "Ge 4s": 12, "Cu 3d": 8, "the rest": 7}, "states_at_the_fermi_level_per_eV_per_atom_of_its_element": {"Pt 5d": 0.21, "Cu 3d": 0.19, "Ge 4s": 0.077, "Ge 4p": 0.35}}, "structure": {"cell": {"a": 4.017, "c": 25.875}, "sites": [["Pt", "6c", 0, 0, 0.0981], ["Cu", "3a", 0, 0, 0], ["Ge", "6c", 0, 0, 0.1991], ["Ge", "6c", 0, 0, 0.3809]], "relaxed_in": "r²SCAN", "starting_structure": "a guess, made by putting other elements into a known structure and scaling its cell"}, "ground_state": {"method": "r²SCAN", "program": "our DFT code", "energy_above_hull_meV_per_atom": 82, "magnetic_order": "none"}, "notes_on_the_results": {"notes": ["Within 1.5 eV of the Fermi level the density of states, per eV and atom and averaged over about 0.1 eV, is highest (0.49) at the lower end of that range. Within 1.5 eV of the Fermi level it is lowest (0.29) at +0.70 eV."]}, "run_times": {"this_property": ["Our DFT code, r²SCAN single point with density of states (7 atoms, 10×10×10 k-mesh, 19×19×19 k-mesh for the density of states): 24 s on 16 vCPUs (AMD EPYC)."]}}